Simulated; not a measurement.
{"material": "I4/mmm ZrAl₃(001) on I4/mcm KN₃(112)", "family": "metals on semiconductors and insulators", "design": {"substrate": "KN3", "film": "ZrAl3", "fit": 1}, "method": "One abrupt interface between two stoichiometric slabs in vacuum, at 0 K, with the film strained to the substrate. Indices are on the axes of each space group's standard setting. Each crystal was relaxed beforehand in r²SCAN+rVV10 in VASP. The learned potential PET-MAD ranked its faces and endings, and with D3 chose the arrangement, and but for magnetic metals and some other magnets set the film's thinning and inner displacements and each slab's far face, which DFT holds as they are. r²SCAN+rVV10 in our DFT code (PAW, 480 eV, dipole correction) relaxed up to 6 Å on each side of the interface, and the same atoms of each slab alone, for up to three pairs of endings. The values are those of the pair with the highest work of separation less the cost of its two cuts, which is the potential's less what the bare slabs gain in DFT. Band edges are those of the unstrained bulk crystals in HSE06, plus any spin–orbit shift from r²SCAN in VASP, lined up by the atoms' potentials in each slab's middle, and followed to the interface along any field there.", "check_against_measurements": {"summary": "The barriers were compared with published measurements on 249 pairs, whatever face was measured and with a pair's two barriers related by its measured gap, and were 0.45 eV off for electrons and 0.53 for holes (root mean square), with the largest misses on wide gaps. Their differences between two substrates under one metal beat predicting none, though for electrons only narrowly without the gaps of over 5 eV, but those between two metals on one substrate didn't: they were 0.44 eV off against 0.38, though 70% of those measured at 0.2 eV or more had the right sign. The works were compared with those of 62 pairs, mostly from liquid drops on ceramics or glass and then raised by 28% (the median by which the solid metals' calculated surface energies exceed their liquids' measured surface tensions), and were 0.76 J/m² too high on average, most of all on nitrides, SiC and diamond, and their differences were worse than predicting none (1.04 against 0.54 J/m²). The dipole is unchecked. Where two metals' barriers were calculated to differ by 0.65 eV or more, the measured difference was typically a third of that, so a ranking of metals is the calculation's, and may not hold in real contacts. The 25 electron barriers that were calculated at 0.6 eV or less, with 1.5 eV or more for holes, were 0.5 eV too low on average. About a fifth of the library was added after this comparison: most of its magnets, ordered alloys and semimetals, every crystal of over 24 atoms, and those with Pr, Nd or a noble gas. Eleven electron barriers with those metals, seven of them Cr's, were then 0.77 eV off, or 0.43 without Cr on BN, which was 2.2 eV too low. Three more were stopped unfinished.", "properties": {"electron barrier": {"bar": "missed, with an error in a change of substrate of 0.63 eV, against a bar of 0.40 and 1.31 for predicting no change", "least_change_taken_as_resolved": "0.65 eV"}, "hole barrier": {"bar": "missed, with an error in a change of substrate of 0.80 eV, against a bar of 0.40 and 1.71 for predicting no change", "least_change_taken_as_resolved": "0.8 eV"}}, "failed": {"a barrier's change between two metals on one substrate": "an error of 0.44 eV, against a bar of 0.40 and 0.38 for predicting no change", "work of separation": "an error in a change of 1.04 J/m², against a bar of 0.45 and 0.54 for predicting no change"}}, "known_limit": "Against measurements of liquid metals on crystals with a gap, this method's works of separation did worse than predicting no change. They are those of ideal, clean faces, and can be many times the measured ones, above all on diamond, SiC and nitrides.", "warnings": ["Nothing tests how far the two crystals would react in time, or whether this interface could be grown. Other faces, endings or oxygen contents can give very different values."], "caution": "Some of these results are doubtful; see the notes after them.", "substrate": {"formula": "KN3", "space_group": "I4/mcm", "lattice_lengths_A": [6.058, 6.058, 6.907], "face": "(112)", "cells_in_the_ending": 1, "outer_planes_before_relaxing": "N, K₂N₄ at 0.7 Å, N at 1.5 Å, N at 2.7 Å", "on_the_relaxed_bare_face": "each element's outermost atom lies at a depth of 0.0 Å for N and 0.6 Å for K", "hse06_gap_eV": 5.52, "r2scan_rvv10_gap_without_spin_orbit_coupling_eV": 4.62, "spin_orbit_coupling_included": false, "bare_ionisation_energy_eV": 5.5, "bare_electron_affinity_eV": -0.02}, "film": {"formula": "ZrAl3", "space_group": "I4/mmm", "lattice_lengths_A": [3.994, 3.994, 17.179], "face": "(001)", "cells_in_the_ending": 1, "outer_planes_before_relaxing": "ZrAl, Al₂ at 2.2 Å", "on_the_relaxed_bare_face": "each element's outermost atom lies at a depth of 0.0 Å for Al and 0.2 Å for Zr", "note": "The lattice lengths are the unstrained crystal's, and the bare levels the strained film's.", "bare_work_function_eV": 4.26}, "fit": "6 cells of ZrAl₃(001) on 2 of KN₃(112), with [1-10] along [11-1], in 94.3 Å² and 208 atoms; the film is strained by +1.1% and −2.6% in the plane and +0.5% along its normal", "values": {"electron_barrier_eV": 1.99, "hole_barrier_eV": 3.53, "work_of_separation_J_per_m2": 0.69, "shortest_distance_across_A": 2.31, "interface_dipole_eV": 2.28}, "standard_errors": {}, "definitions": {"electron_barrier_eV": "The substrate's conduction edge less the Fermi level.", "hole_barrier_eV": "The Fermi level less the substrate's valence edge.", "work_of_separation_J_per_m2": "The energy to part the interface into two relaxed slabs, with the film still strained.", "shortest_distance_across_A": "The shortest distance between an atom of the substrate and one of the film.", "interface_dipole_eV": "How far joining raises the film's levels against the substrate's, from where a common vacuum level puts them."}, "search": ["the learned potential PET-MAD, with D3's dispersion, relaxed 32 placings of 2 pairs of endings, and has a work of separation of 0.70 J/m² for this one", "KN₃ ends, before relaxing and in one cell of its face, in N, K₂N₄ at 0.7 Å, N at 1.5 Å, N at 2.7 Å", "ZrAl₃ ends, before relaxing and in one cell of its face, in ZrAl, Al₂ at 2.2 Å"], "other_endings": ["in the same DFT with ZrAl₃ ending in Al₂, ZrAl at 2.2 Å, which ranks 0.26 J/m² behind: electron barrier 1.77 eV, hole barrier 3.75 eV, dipole +2.47 eV and work of separation 0.42 J/m², with a bare work function of 4.22 eV for ZrAl₃ and Al–N nearest across (its joined cell's furthest atom, of N, moved 1.12 Å)"], "bonding": "shortest distance across 2.31 Å (Zr–N, the film's atom first); contacts within 1.17 times their covalent radii and 0.7 Å of both atoms' shortest: Zr–N 4.2 per nm² at 2.31–2.34 Å, Al–K 4.2 per nm² at 3.56–3.73 Å, Zr–K 2.1 per nm² at 3.69 Å", "structure": {"cell_A": [[5.503, 0.0, 0.0], [0.0, 17.136, 0.0], [0.0, 0.0, 50.4]], "symbols": "N K K N N N N N N K K N N N N N N K K N N N N N N K K N N N N N N K K N N N N N N K K N N N N N N K K N N N N N N K K N N N N N N K K N N N N N N K K N N N N N N K K N N N N N N K K N N N N N N K K N N N N N N K K N N N N N Al Al Al Zr Al Al Zr Al Al Al Al Zr Al Al Zr Al Al Al Al Zr Al Al Zr Al Al Al Al Zr Al Al Zr Al Al Al Al Zr Al Al Zr Al Al Al Al Zr Al Al Zr Al Al Al Al Zr Al Al Zr Al Al Al Al Zr Al Al Zr Al Al Al Al Zr Al Al Zr Al Al Al Al Zr Al Al Zr Al Al Al Al Zr Al Al Zr Al Al Al Al Zr Al Al Zr Al", "substrate_atoms": 112, "positions_from_the_learned_potential_A": [[0.66, 6.43, 7.64], [2.35, 17.06, 8.21], [2.35, 4.36, 8.21], [5.17, 6.43, 8.26], [5.14, 2.14, 8.24], [5.13, 0.97, 8.25], [5.14, 3.32, 8.24], [4.17, 6.43, 8.88], [2.66, 2.14, 10.04], [4.56, 4.3, 10.89], [4.55, 17.13, 10.89], [1.78, 2.14, 10.82], [1.81, 6.42, 10.89], [1.81, 5.25, 10.9], [1.8, 7.6, 10.89], [0.9, 2.14, 11.61], [4.92, 6.43, 12.85], [1.25, -0.0, 13.59], [1.25, 4.28, 13.59], [4.0, 6.43, 13.59], [4.0, 2.14, 13.59], [4.0, 0.96, 13.59], [4.0, 3.32, 13.59], [3.08, 6.43, 14.34], [1.59, 2.14, 15.54], [3.42, 4.28, 16.28], [3.42, -0.0, 16.28], [0.67, 2.14, 16.28], [0.67, 6.43, 16.28], [0.67, 5.24, 16.28], [0.67, 7.61, 16.28], [5.25, 2.14, 17.02], [3.76, 6.43, 18.23], [0.08, -0.0, 18.97], [0.08, 4.28, 18.97], [2.84, 6.43, 18.97], [2.84, 2.14, 18.97], [2.84, 0.96, 18.97], [2.84, 3.32, 18.97], [1.92, 6.43, 19.71], [0.43, 2.18, 21.02], [2.45, 4.28, 21.55], [2.23, 0.07, 21.63], [5.05, 2.16, 21.79], [5.18, 6.42, 21.78], [5.19, 5.25, 21.8], [5.17, 7.6, 21.77], [4.15, 2.14, 22.56], [2.73, 6.51, 23.81], [4.95, 17.07, 24.39], [5.18, 4.18, 24.39], [1.9, 6.47, 24.63], [2.25, 2.46, 24.92], [1.52, 1.78, 24.32], [2.97, 3.18, 25.53], [1.04, 6.44, 25.43], [0.66, 14.99, 7.64], [2.35, 8.49, 8.21], [2.35, 12.93, 8.21], [5.17, 15.0, 8.26], [5.14, 10.71, 8.24], [5.13, 9.53, 8.25], [5.14, 11.89, 8.24], [4.17, 15.0, 8.88], [2.66, 10.71, 10.04], [4.56, 12.86, 10.89], [4.55, 8.56, 10.89], [1.78, 10.71, 10.82], [1.81, 14.99, 10.89], [1.81, 13.82, 10.9], [1.8, 16.17, 10.89], [0.9, 10.71, 11.61], [4.92, 14.99, 12.85], [1.25, 8.57, 13.59], [1.25, 12.85, 13.59], [4.0, 14.99, 13.59], [4.0, 10.71, 13.59], [4.0, 9.53, 13.59], [4.0, 11.89, 13.59], [3.08, 14.99, 14.34], [1.59, 10.71, 15.54], [3.42, 12.85, 16.28], [3.42, 8.57, 16.28], [0.67, 10.71, 16.28], [0.67, 14.99, 16.28], [0.67, 13.81, 16.28], [0.67, 16.18, 16.28], [5.25, 10.71, 17.02], [3.76, 14.99, 18.23], [0.08, 8.57, 18.97], [0.08, 12.85, 18.97], [2.84, 14.99, 18.97], [2.84, 10.71, 18.97], [2.84, 9.53, 18.97], [2.84, 11.89, 18.97], [1.92, 14.99, 19.71], [0.41, 10.69, 21.01], [2.2, 12.8, 21.63], [2.42, 8.58, 21.54], [5.02, 10.7, 21.77], [4.89, 14.99, 21.73], [4.88, 13.81, 21.76], [4.9, 16.16, 21.71], [4.12, 10.7, 22.53], [1.63, 15.04, 23.68], [5.11, 8.64, 24.37], [4.83, 12.82, 24.4], [2.41, 15.02, 24.57], [2.23, 10.42, 24.92], [2.97, 9.74, 25.53], [1.48, 11.07, 24.31], [3.2, 15.0, 25.45], [4.75, 5.02, 42.76], [4.75, 7.87, 42.75], [0.62, 6.45, 40.64], [3.37, 6.45, 40.54], [4.74, 7.88, 38.5], [4.75, 5.02, 38.5], [3.37, 6.45, 36.47], [0.62, 6.45, 36.37], [4.75, 7.87, 34.21], [4.75, 5.02, 34.21], [3.38, 6.45, 32.09], [0.63, 6.45, 31.95], [2.0, 7.86, 29.87], [2.0, 5.04, 29.87], [0.66, 6.45, 27.7], [3.41, 6.45, 27.89], [4.75, 10.73, 42.76], [4.75, 13.59, 42.75], [0.62, 12.16, 40.64], [3.37, 12.16, 40.54], [4.74, 13.59, 38.5], [4.75, 10.73, 38.5], [3.37, 12.16, 36.47], [0.62, 12.16, 36.37], [4.75, 13.59, 34.21], [4.75, 10.73, 34.21], [3.38, 12.15, 32.12], [0.63, 12.15, 31.95], [2.01, 13.61, 29.92], [2.0, 10.71, 29.92], [0.63, 12.15, 27.98], [3.39, 12.19, 27.93], [1.99, 7.88, 42.76], [2.0, 10.73, 42.75], [3.37, 9.3, 40.64], [0.62, 9.3, 40.54], [1.99, 10.73, 38.5], [2.0, 7.88, 38.5], [0.62, 9.3, 36.47], [3.37, 9.3, 36.37], [2.0, 10.73, 34.21], [2.0, 7.88, 34.21], [0.62, 9.3, 32.1], [3.37, 9.29, 31.95], [4.74, 10.71, 29.92], [4.75, 7.86, 29.88], [3.34, 9.35, 27.77], [0.59, 9.3, 27.95], [4.75, 16.44, 42.76], [4.75, 2.16, 42.75], [0.62, 0.73, 40.64], [3.37, 0.73, 40.54], [4.74, 2.17, 38.5], [4.75, 16.44, 38.5], [3.37, 0.73, 36.47], [0.62, 0.74, 36.37], [4.75, 2.16, 34.21], [4.75, 16.44, 34.21], [3.38, 0.74, 32.12], [0.63, 0.74, 31.95], [2.0, 2.18, 29.92], [2.01, 16.42, 29.91], [0.63, 0.74, 27.98], [3.39, 0.7, 27.91], [1.99, 13.59, 42.76], [2.0, 16.44, 42.75], [3.37, 15.01, 40.64], [0.62, 15.01, 40.54], [1.99, 16.45, 38.5], [2.0, 13.59, 38.5], [0.62, 15.01, 36.47], [3.37, 15.01, 36.37], [2.0, 16.44, 34.21], [2.0, 13.59, 34.21], [0.63, 15.01, 32.11], [3.38, 15.01, 31.96], [4.75, 16.42, 29.91], [4.75, 13.61, 29.91], [3.38, 15.01, 27.73], [0.62, 15.01, 27.88], [1.99, 2.16, 42.76], [2.0, 5.02, 42.75], [3.37, 3.59, 40.64], [0.62, 3.59, 40.54], [1.99, 5.02, 38.5], [2.0, 2.16, 38.5], [0.62, 3.59, 36.47], [3.37, 3.59, 36.37], [2.0, 5.02, 34.21], [2.0, 2.16, 34.21], [0.62, 3.6, 32.09], [3.37, 3.6, 31.95], [4.75, 5.04, 29.88], [4.74, 2.18, 29.92], [3.34, 3.55, 27.76], [0.59, 3.59, 27.95]], "relaxed_positions_A": [[0.66, 6.43, 7.64], [2.35, 17.06, 8.21], [2.35, 4.36, 8.21], [5.17, 6.43, 8.26], [5.14, 2.14, 8.24], [5.13, 0.97, 8.25], [5.14, 3.32, 8.24], [4.17, 6.43, 8.88], [2.66, 2.14, 10.04], [4.56, 4.3, 10.89], [4.55, 17.13, 10.89], [1.78, 2.14, 10.82], [1.81, 6.42, 10.89], [1.81, 5.25, 10.9], [1.8, 7.6, 10.89], [0.9, 2.14, 11.61], [4.92, 6.43, 12.85], [1.25, 0.0, 13.59], [1.25, 4.28, 13.59], [4.0, 6.43, 13.59], [4.0, 2.14, 13.59], [4.0, 0.96, 13.59], [4.0, 3.32, 13.59], [3.08, 6.43, 14.34], [1.59, 2.14, 15.54], [3.42, 4.28, 16.28], [3.42, 0.0, 16.28], [0.67, 2.14, 16.28], [0.67, 6.43, 16.28], [0.67, 5.24, 16.28], [0.67, 7.61, 16.28], [5.25, 2.14, 17.02], [3.76, 6.43, 18.23], [0.08, 0.0, 18.97], [0.08, 4.28, 18.97], [2.84, 6.43, 18.97], [2.84, 2.14, 18.97], [2.84, 0.96, 18.97], [2.84, 3.32, 18.97], [1.92, 6.43, 19.71], [0.43, 2.16, 20.87], [2.41, 4.25, 21.68], [2.22, 0.08, 21.74], [5.05, 2.15, 21.66], [5.15, 6.43, 21.73], [5.16, 5.25, 21.74], [5.14, 7.6, 21.72], [4.18, 2.15, 22.45], [2.63, 6.45, 23.65], [5.01, 17.16, 24.46], [5.19, 4.22, 24.41], [1.85, 6.44, 24.54], [2.23, 2.61, 24.72], [1.54, 1.93, 24.05], [2.88, 3.3, 25.41], [1.07, 6.44, 25.42], [0.66, 14.99, 7.64], [2.35, 8.49, 8.21], [2.35, 12.93, 8.21], [5.17, 15.0, 8.26], [5.14, 10.71, 8.24], [5.13, 9.53, 8.25], [5.14, 11.89, 8.24], [4.17, 15.0, 8.88], [2.66, 10.71, 10.04], [4.56, 12.86, 10.89], [4.55, 8.56, 10.89], [1.78, 10.71, 10.82], [1.81, 14.99, 10.89], [1.81, 13.82, 10.9], [1.8, 16.17, 10.89], [0.9, 10.71, 11.61], [4.92, 14.99, 12.85], [1.25, 8.57, 13.59], [1.25, 12.85, 13.59], [4.0, 14.99, 13.59], [4.0, 10.71, 13.59], [4.0, 9.53, 13.59], [4.0, 11.89, 13.59], [3.08, 14.99, 14.34], [1.59, 10.71, 15.54], [3.42, 12.85, 16.28], [3.42, 8.57, 16.28], [0.67, 10.71, 16.28], [0.67, 14.99, 16.28], [0.67, 13.81, 16.28], [0.67, 16.18, 16.28], [5.25, 10.71, 17.02], [3.76, 14.99, 18.23], [0.08, 8.57, 18.97], [0.08, 12.85, 18.97], [2.84, 14.99, 18.97], [2.84, 10.71, 18.97], [2.84, 9.53, 18.97], [2.84, 11.89, 18.97], [1.92, 14.99, 19.71], [0.41, 10.7, 20.86], [2.2, 12.77, 21.74], [2.39, 8.62, 21.67], [5.04, 10.7, 21.65], [4.87, 14.99, 21.7], [4.87, 13.82, 21.71], [4.88, 16.17, 21.7], [4.16, 10.7, 22.43], [1.66, 15.0, 23.65], [5.14, 8.61, 24.39], [4.97, 12.79, 24.46], [2.49, 15.0, 24.49], [2.21, 10.25, 24.71], [2.88, 9.6, 25.42], [1.51, 10.9, 24.03], [3.31, 15.0, 25.33], [4.7, 5.02, 42.68], [4.7, 7.87, 42.68], [0.57, 6.45, 40.56], [3.32, 6.45, 40.47], [4.7, 7.88, 38.42], [4.7, 5.02, 38.42], [3.33, 6.45, 36.39], [0.57, 6.45, 36.29], [4.7, 7.87, 34.13], [4.71, 5.02, 34.13], [3.33, 6.45, 31.97], [0.58, 6.45, 31.86], [1.96, 7.87, 29.77], [1.96, 5.03, 29.77], [0.61, 6.44, 27.68], [3.38, 6.45, 27.76], [4.7, 10.73, 42.68], [4.7, 13.59, 42.68], [0.57, 12.16, 40.56], [3.32, 12.16, 40.47], [4.7, 13.59, 38.42], [4.7, 10.73, 38.42], [3.33, 12.16, 36.39], [0.57, 12.16, 36.29], [4.7, 13.59, 34.13], [4.71, 10.73, 34.13], [3.33, 12.16, 32.0], [0.58, 12.16, 31.87], [1.96, 13.61, 29.82], [1.96, 10.73, 29.82], [0.57, 12.17, 27.92], [3.33, 12.18, 27.72], [1.95, 7.88, 42.68], [1.95, 10.73, 42.68], [3.32, 9.3, 40.56], [0.57, 9.3, 40.47], [1.94, 10.73, 38.42], [1.95, 7.88, 38.42], [0.58, 9.3, 36.39], [3.33, 9.3, 36.29], [1.95, 10.73, 34.13], [1.95, 7.88, 34.13], [0.57, 9.3, 31.98], [3.32, 9.29, 31.86], [4.69, 10.73, 29.83], [4.7, 7.87, 29.78], [3.3, 9.35, 27.7], [0.54, 9.33, 27.8], [4.7, 16.44, 42.68], [4.7, 2.16, 42.68], [0.57, 0.73, 40.56], [3.32, 0.73, 40.47], [4.7, 2.17, 38.42], [4.7, 16.44, 38.42], [3.33, 0.73, 36.39], [0.57, 0.73, 36.29], [4.7, 2.16, 34.13], [4.71, 16.44, 34.13], [3.33, 0.73, 32.0], [0.58, 0.74, 31.87], [1.96, 2.16, 29.82], [1.96, 16.42, 29.82], [0.57, 0.72, 27.92], [3.33, 0.71, 27.71], [1.95, 13.59, 42.68], [1.95, 16.44, 42.68], [3.32, 15.01, 40.56], [0.57, 15.01, 40.47], [1.94, 16.44, 38.42], [1.95, 13.59, 38.42], [0.58, 15.01, 36.39], [3.33, 15.01, 36.29], [1.95, 16.44, 34.13], [1.95, 13.59, 34.13], [0.58, 15.01, 31.99], [3.33, 15.01, 31.87], [4.7, 16.42, 29.82], [4.7, 13.61, 29.82], [3.34, 15.01, 27.66], [0.59, 15.01, 27.71], [1.95, 2.16, 42.68], [1.95, 5.02, 42.68], [3.32, 3.59, 40.56], [0.57, 3.59, 40.47], [1.94, 5.02, 38.42], [1.95, 2.16, 38.42], [0.58, 3.59, 36.39], [3.33, 3.59, 36.29], [1.95, 5.02, 34.13], [1.95, 2.16, 34.13], [0.57, 3.59, 31.98], [3.32, 3.6, 31.86], [4.7, 5.03, 29.78], [4.69, 2.16, 29.83], [3.3, 3.54, 27.69], [0.54, 3.56, 27.8]], "largest_force_eV_per_A": 0.06}, "notes_on_the_results": {"warnings": ["The joined cell has rearranged, moving an atom of N in KN₃ by 2.6 Å, and another search could end elsewhere."]}, "run_times": ["structure search with the learned potential PET-MAD and D3 (208 atoms): 642 s on 16 vCPUs (AMD EPYC).", "r²SCAN+rVV10 potentials and edges of a bulk crystal in our DFT code (8 atoms): 4 s on 16 vCPUs (AMD EPYC).", "HSE06 band edges of a bulk crystal in our DFT code (8 atoms): 11 s on 16 vCPUs (AMD EPYC).", "r²SCAN+rVV10 relaxation of a slab in our DFT code, 5 runs (96 to 208 atoms): 63 to 1,077 s each on 16 vCPUs (AMD EPYC).", "r²SCAN+rVV10 single point of a slab in our DFT code, 5 runs (96 to 208 atoms): 37 to 240 s each on 16 vCPUs (AMD EPYC, Intel Xeon)."]}